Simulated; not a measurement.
{"film": "amorphous In–Ga–Zn oxide (In:Ga:Zn = 2:1:1)", "defect": "one H in an oxygen vacancy", "series": "Single H atoms in oxygen vacancies in amorphous In–Ga–Zn oxide (In:Ga:Zn = 2:1:1), from site to site", "method": "Plane-wave PAW DFT in our DFT code, at the one k-point (¼, ¼, ¼) and at the film's own fixed lattice. r²SCAN found the structures, with the middle of a smooth cutoff at 330 eV in the searches and then at 540 eV. HSE06, DD-PBE0 and HISS are single points at those structures, at 510 eV. DD-PBE0 has 1/ε∞ = 0.267 of exact exchange, by the film's calculated ε∞, and HISS is a double range-separated hybrid. An even number of electrons was relaxed without spin, and then tested for a lower magnetic state in r²SCAN, but in the hybrids only at saddles with a narrow gap. \"HSE06, relaxed\" is no single point, but has each structure converged again in HSE06. At each charge DFT relaxed starting structures about the site, and for a full shell that stayed there a learned potential proposed more. The lowest form at the site was taken, which needn't be the lowest in the cell. Where hops were searched, it then settled, step by step, into any lower minimum that it reaches with its electrons kept, either over less than 0.2 eV or, if that minimum is no hop away, by a way no higher than its lowest hop. Values are for the settled form unless they say otherwise. Only forms with the H on metal were searched, and a hydroxyl beside trapped electrons may lie lower. Further electrons count as the defect's if a metal within 4.2 Å of the H has a good share of them, so their trap may be a new bond beside it. Some starts at −1 moved metals or an O by 1 to 3 Å to make room for one, and how fast such a form arises is unknown. The learned potential followed up only the first round of those starts, and only where that gave a new or lower form. A hop moves an O or H by over 1.5 Å to another site, or changes what an H is bonded to. It keeps any trapped electrons at every minimum and saddle on its way, and in r²SCAN has a barrier back of at least 0.15 eV. Its barrier is r²SCAN's highest saddle over the start, with no zero-point energy or correction for images. Where it has several, those within 0.1 eV of that one were tested too, and some lower ones, as where its prefactor is large. Its rate adds the waiting time over any of them that lengthens the wait by a quarter or more in some method. An untested one may still be the slowest. A rate is along that one way, and counts no time in any minimum but the start. A hop's end may fall further. A single hop may be undone, so these aren't the activation energies of diffusion. Climbing-image nudged elastic bands (NEBs) ran towards the likeliest neighbouring minima. A saddle was sought at each hump, and any that converged was relaxed down both sides, until saddles, or NEBs with no hump, joined the two ends, or a few rounds had run. The lowest hops found are given, with each sort of end in turn. Rates are from harmonic transition-state theory with quantum modes and no thermal expansion, times Skodje and Truhlar's tunnelling factor for a parabolic barrier. A prefactor is one saddle's rate divided by exp(−barrier/kT), so it includes the zero-point energy, which the barrier leaves out. Every method's rate has r²SCAN's prefactor, in which any other mode within 15 cm⁻¹ of zero counts as 15. The modes are the whole cell's, at the lower cutoff. Structures and charges are r²SCAN's. In, Ga and Zn count as bonded to O within 2.65, 2.35 and 2.5 Å, and to H within 2.45, 2.2 and 2.25. A bond to O is broken or made if it passes that by 0.15 Å on both sides. Coordinates are in Å from the O, the vacant site, the H or the middle of two H.", "film's_making": "The film is modelled by 8 cubic, periodic and stoichiometric cells of 171 atoms, with no surface and no hydrogen of their own. A learned potential cooled each from a melt, at 10 K/ps from 1,900 to 700 K, at no pressure. r²SCAN relaxed the cells to zero pressure, though a cube keeps a shear stress of about 1 GPa, and aged them: it put a vacancy (neutral, and +2) or a proton at each O, or a hydride beside each metal atom, relaxed, undid that and relaxed again, and kept any form that was over 0.04 eV lower with no O–O or metal–metal bond. A wider search can still find lower ones. A sputtered or ALD film isn't made so, and its structure may differ.", "known_errors": "At 34 sites r²SCAN's search was repeated with twice the effort and another seed. Of their 50 lowest barriers, 37 stayed within 0.05 eV. The rest moved by a median of 24%, and three several-fold, mostly as the defect began in another form. At the full cutoff and with opposite finite differences, 12 hops' r²SCAN prefactors moved by 0.08 of a decade (root mean square; 20%), but the harmonic approximation itself wasn't tested. Converged again in cells eight times as large, in r²SCAN at the lower cutoff, 61 barriers moved by 0.10 eV (root mean square; 12% of their mean), and most where the defect rearranges the film widely. Nine more had saddles whose filled level lay over r²SCAN's conduction edge or within 0.3 eV of it, and at least four of those ionised. Even with their electrons kept at the defect, the nine fell by 25% on average (17% in HSE06 at those structures), and two by over 75%. At the same structures, 31 r²SCAN barriers differed in VASP by 0.05 eV (root mean square; 6%). Against the RPA at the same structures, 36 barriers of defects with H were on average 12% lower in r²SCAN, and 7 to 8% in HSE06 and DD-PBE0, while HISS's scattered by 12%. For 24 of bare vacancies, the root mean square difference was 5% in HSE06 and DD-PBE0, 10% in r²SCAN and 14% in HISS.", "lab_check": "We found no measured barrier or rate that is known to be this defect's, so these values are unchecked. Models of films' anneals and transistors' drift that were built on like calculations have missed their tests against measurements.", "cell": {"atoms": "In36 Ga18 Zn18 O99", "side_Å": 13.07, "film's_density_g/cm³": 6.1}, "site": "cell 1, site 106 (In4), an O that was chosen at random, apart from its cell's others", "charges": [{"charge": "+1", "start": {"vacant_O_site_in_the_perfect_film": {"its_metals_(and_how_many_O_each_has)": "In at 2.10 Å (5 O), In at 2.17 Å (6 O), In at 2.19 Å (6 O), In at 2.38 Å (5 O)", "Bader_charge_e": -1.3, "electron's_potential_energy_over_the_mean_at_O_eV": -0.39}, "hydrogen_is": "H on metal", "hydrogen": [{"nearest_O_Å": 2.726, "its_metals": "In at 1.88 Å (4 O), In at 2.19 Å (5 O)", "Bader_charge_e": -0.49}]}, "search": "36 relaxations at neighbouring places, 24 NEBs and 25 saddles", "hops": [{"hop": "from H on metal to a hydroxyl", "saddles_on_the_way": 1, "H_moves_Å": [2.65], "film's_change": {"furthest_move": "In by 0.46 Å"}, "saddle": {"its_unstable_mode_moves_most": "H", "hydrogen": [{"nearest_O_Å": 1.485, "its_metals": "In at 1.94 Å (4 O), In at 2.05 Å (5 O)", "Bader_charge_e": -0.1}], "imaginary_wavenumber_cm⁻¹": 1209}, "end": {"hydrogen_is": "a hydroxyl", "hydrogen": [{"nearest_O_Å": 1.008, "next_O_Å": 1.62, "between_those_O_Å": 2.5, "nearest_O's_metals": "In at 2.15 Å (5 O), In at 2.30 Å (5 O), In at 2.34 Å (5 O)", "Bader_charge_e": 0.6}], "trapped_electrons": {"of_the_highest_filled_level": "In with 4 O has 23% (and gains 0.79 e), In with 5 O has 10% (and gains 0.28 e)", "closest_of_those_metals": "In–In at 3.22 Å, against 3.88 in the perfect film"}}, "end_over_the_start_eV": {"r²SCAN": -0.3, "HSE06": -0.45, "DD-PBE0": -0.44, "HISS": -0.35, "HSE06, relaxed": -0.45}, "barrier_eV": {"r²SCAN": 1.36, "HSE06": 1.44, "DD-PBE0": 1.47, "HISS": 1.67, "HSE06, relaxed": 1.43}, "barrier's_range_across_methods": {"eV": 0.31, "percent_of_their_mean": 21}, "zero-point_change_eV": -0.04, "rates": {"100 °C": {"prefactor_THz": 200.0, "log10_of_the_rate_per_second": {"r²SCAN": -4.0, "HSE06": -5.1, "DD-PBE0": -5.6, "HISS": -8.2, "HSE06, relaxed": -5.0}, "range_in_decades": 4.2, "H's_rate_over_D's": 2.8}, "250 °C": {"prefactor_THz": 94.0, "log10_of_the_rate_per_second": {"r²SCAN": 0.9, "HSE06": 0.1, "DD-PBE0": -0.2, "HISS": -2.1, "HSE06, relaxed": 0.2}, "range_in_decades": 3.0, "H's_rate_over_D's": 1.8}, "400 °C": {"prefactor_THz": 72.0, "log10_of_the_rate_per_second": {"r²SCAN": 3.7, "HSE06": 3.1, "DD-PBE0": 2.9, "HISS": 1.4, "HSE06, relaxed": 3.1}, "range_in_decades": 2.3, "H's_rate_over_D's": 1.6}}}, {"hop": "from H on metal to a hydroxyl", "saddles_on_the_way": 1, "H_moves_Å": [2.41], "film's_change": {"furthest_move": "O by 0.67 Å", "move_over_0.5_Å": "1 O", "bonds_broken": "1 In–O, 1 Ga–O and 1 Zn–O", "bonds_made": "1 In–O"}, "saddle": {"its_unstable_mode_moves_most": "H", "hydrogen": [{"nearest_O_Å": 1.52, "its_metals": "In at 1.97 Å (4 O), In at 2.24 Å (5 O)", "Bader_charge_e": -0.09}], "atoms_within_3.5_Å_of_the_moving_H_xyz": "H 0.00 0.00 0.00; O 0.23 -0.65 1.35; In 0.02 1.47 -1.32; In 0.78 -2.06 -0.37; O -1.02 2.44 0.27; O -1.42 -2.30 0.08; Zn -1.56 -1.38 1.83; In -2.53 -1.03 -1.35; Ga -1.82 1.90 1.82; In 0.91 0.44 3.08; O 1.76 2.59 -0.89; O 2.42 1.13 1.87; O -2.55 0.21 2.24; O 1.64 -1.85 -2.38; O 2.85 -1.97 -0.11", "imaginary_wavenumber_cm⁻¹": 1160}, "end": {"hydrogen_is": "a hydroxyl", "hydrogen": [{"nearest_O_Å": 0.97, "next_O_Å": 2.41, "between_those_O_Å": 3.3, "nearest_O's_metals": "Zn at 2.00 Å (4 O), In at 2.15 Å (6 O)", "Bader_charge_e": 0.55}], "trapped_electrons": {"of_the_highest_filled_level": "In with 4 O has 20% (and gains 0.77 e), In with 4 O has 8% (and gains 0.24 e), In with 5 O has 6% (and gains 0.20 e)", "closest_of_those_metals": "In–In at 3.28 Å, against 3.31 in the perfect film"}}, "end_over_the_start_eV": {"r²SCAN": -0.05, "HSE06": -0.21, "DD-PBE0": -0.2, "HISS": -0.17, "HSE06, relaxed": -0.2}, "barrier_eV": {"r²SCAN": 1.39, "HSE06": 1.47, "DD-PBE0": 1.51, "HISS": 1.72, "HSE06, relaxed": 1.47}, "barrier's_range_across_methods": {"eV": 0.32, "percent_of_their_mean": 21}, "zero-point_change_eV": -0.06, "rates": {"100 °C": {"prefactor_THz": 240.0, "log10_of_the_rate_per_second": {"r²SCAN": -4.5, "HSE06": -5.5, "DD-PBE0": -6.0, "HISS": -8.8, "HSE06, relaxed": -5.5}, "range_in_decades": 4.4, "H's_rate_over_D's": 2.8}, "250 °C": {"prefactor_THz": 100.0, "log10_of_the_rate_per_second": {"r²SCAN": 0.6, "HSE06": -0.1, "DD-PBE0": -0.5, "HISS": -2.5, "HSE06, relaxed": -0.1}, "range_in_decades": 3.1, "H's_rate_over_D's": 1.9}, "400 °C": {"prefactor_THz": 76.0, "log10_of_the_rate_per_second": {"r²SCAN": 3.4, "HSE06": 2.9, "DD-PBE0": 2.6, "HISS": 1.0, "HSE06, relaxed": 2.9}, "range_in_decades": 2.4, "H's_rate_over_D's": 1.7}}}, {"hop": "H moves among the metals", "saddles_on_the_way": 1, "H_moves_Å": [4.23], "film's_change": {"furthest_move": "In by 0.62 Å", "move_over_0.5_Å": "1 In", "bonds_made": "1 In–O"}, "saddle": {"its_unstable_mode_moves_most": "H", "hydrogen": [{"nearest_O_Å": 2.369, "its_metals": "Zn at 1.69 Å (4 O), In at 1.84 Å (5 O)", "Bader_charge_e": -0.38}], "imaginary_wavenumber_cm⁻¹": 279}, "end": {"hydrogen_is": "H on metal", "hydrogen": [{"nearest_O_Å": 2.47, "its_metals": "Zn at 1.68 Å (4 O), In at 1.86 Å (5 O)", "Bader_charge_e": -0.43}]}, "end_over_the_start_eV": {"r²SCAN": 1.27, "HSE06": 1.37, "DD-PBE0": 1.38, "HISS": 1.48, "HSE06, relaxed": 1.36}, "barrier's_range_across_methods": {"eV": 0.26, "percent_of_their_mean": 13}, "zero-point_change_eV": -0.01, "rates": {"100 °C": {"prefactor_THz": 51.0, "log10_of_the_rate_per_second": {"r²SCAN": -12.2, "HSE06": -13.5, "DD-PBE0": -13.7, "HISS": -15.8, "HSE06, relaxed": -13.3}, "range_in_decades": 3.5, "H's_rate_over_D's": 1.1}, "250 °C": {"prefactor_THz": 59.0, "log10_of_the_rate_per_second": {"r²SCAN": -4.7, "HSE06": -5.6, "DD-PBE0": -5.8, "HISS": -7.2, "HSE06, relaxed": -5.5}, "range_in_decades": 2.5, "H's_rate_over_D's": 1.1}, "400 °C": {"prefactor_THz": 64.0, "log10_of_the_rate_per_second": {"r²SCAN": -0.6, "HSE06": -1.3, "DD-PBE0": -1.4, "HISS": -2.5, "HSE06, relaxed": -1.2}, "range_in_decades": 1.9, "H's_rate_over_D's": 1.2}}}]}], "note_on_the_runs": "A run of rough relaxations has up to four, with the time of all and the steps of the longest.", "run_times": ["rough r²SCAN relaxations of a search, in our DFT code, 9 runs (171 atoms): 407 to 571 s each on 8 vCPUs (AMD EPYC).", "rough r²SCAN bands, with their saddles and descents, in our DFT code, 24 runs (171 atoms): 302 to 2,421 s each on 8 vCPUs (AMD EPYC).", "r²SCAN saddle search and single point, in our DFT code, 3 runs (171 atoms): 264 to 405 s each on 8 vCPUs (AMD EPYC).", "single points in HSE06, DD-PBE0, HISS, with the search for lower states, in our DFT code, 6 runs (171 atoms): 43 to 59 s each on one H200.", "HSE06 saddle search and single point, in our DFT code, 3 runs (171 atoms): 29 to 36 s each on one H200.", "r²SCAN relaxation and single point, in our DFT code, 3 runs (171 atoms): 233 to 251 s each on 8 vCPUs (AMD EPYC).", "HSE06 relaxation and single point, in our DFT code, 3 runs (171 atoms): 23 to 33 s each on one H200.", "the whole cell's rough r²SCAN force constants, by finite differences, in our DFT code, 4 runs (171 atoms): 170 to 231 s each on one H200."]}